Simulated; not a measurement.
{"formula": "Bi7Sb3", "space_group": "R3m", "property": "relaxed structure and formation energy", "method": {"name": "r²SCAN+rVV10", "program": "our DFT code", "known_error": "On layered crystals in our tests, it missed measured formation enthalpies by 0.08 eV per atom and volumes by 1.9% on average. Its competing phases and elements may have used any of our builds. Put on one zero, their energies agreed within 0.13 meV per atom in nine of ten, but about one magnetic run in fifty ended in another state."}, "notes": ["A learned potential took the relaxation's first steps, and DFT finished it. No distortion of lower symmetry was looked for, except any that an order of spins or orbitals brings, so the crystal may be unstable against one.", "The hull is built from a list of measured and predicted phases of these elements, in the same method. Most of those were relaxed by a learned potential and then loosely by DFT, which in a few left the potential's cell as it was.", "Without spin–orbit coupling, which lowers free atoms of Tl, Pb, Bi and Po, the cohesive energy is too high.", "The states at the Fermi level are averaged over about 0.1 eV.", "A label such as Bi1 counts that element's sites, in the structure's order.", "The formation energy is relative to rhombohedral Bi and rhombohedral Sb.", "Our list of phases has no other structure of this formula, so none was compared."], "structure": {"cell": {"a": 4.466, "c": 59.379}, "sites": [["Bi", "3a", 0, 0, 0], ["Bi", "3a", 0, 0, 0.0924], ["Bi", "3a", 0, 0, 0.1994], ["Bi", "3a", 0, 0, 0.292], ["Bi", "3a", 0, 0, 0.5978], ["Bi", "3a", 0, 0, 0.6943], ["Bi", "3a", 0, 0, 0.8009], ["Sb", "3a", 0, 0, 0.3998], ["Sb", "3a", 0, 0, 0.4935], ["Sb", "3a", 0, 0, 0.892]], "relaxed_in": "r²SCAN+rVV10", "before_relaxation": {"source": "a guess, made by putting other elements into another crystal's structure, and relaxing or resizing it with learned potentials", "space_group": "R3m", "cell": {"a": 4.451, "c": 62.049}, "sites": [["Bi", "3a", 0, 0, 0], ["Bi", "3a", 0, 0, 0.0899], ["Bi", "3a", 0, 0, 0.2003], ["Bi", "3a", 0, 0, 0.2907], ["Bi", "3a", 0, 0, 0.5975], ["Bi", "3a", 0, 0, 0.6932], ["Bi", "3a", 0, 0, 0.8031], ["Sb", "3a", 0, 0, 0.3983], ["Sb", "3a", 0, 0, 0.4946], ["Sb", "3a", 0, 0, 0.892]]}}, "values": {"formation_energy_eV_per_atom": 0.003, "energy_above_hull_meV_per_atom": null, "cohesive_energy_eV_per_atom": 2.62, "band_gap_eV": 0.0, "states_at_fermi_level_per_eV_per_atom": 0.09, "unenhanced_sommerfeld_coefficient_mJ_per_K2_per_mol_of_atoms": 0.21, "density_g_per_cm3": 8.88, "volume_Å3_per_atom": 34.18, "magnetic_order": "none", "formation_energy_with_spin_orbit_eV_per_atom": 0.021, "band_gap_with_spin_orbit_eV": 0.0, "states_at_fermi_level_with_spin_orbit_per_eV_per_atom": null, "dimensions_of_bonding": 2, "is_polar": true, "nearest_neighbours_Å": {"Bi–Sb": 3.0, "Bi–Bi": 3.06}, "neighbours": {"Bi1 and Bi4": "6 Bi (3 at 3.06 and 3 at 3.56 Å) [octahedron, uneven bonds, angles 78 to 94°]", "Bi2 and Bi7": "3 Sb at 3.00 Å and 3 Bi at 3.58 Å", "Bi3": "6 Sb (3 at 3.00 and 3 at 3.48 Å) [octahedron, uneven bonds, angles 80 to 96°]", "Bi5 and Bi6": "3 Bi at 3.06 Å and 3 Sb at 3.46 to 3.47 Å", "Sb1, Sb2 and Sb3": "6 Bi (3 at 3.00 and 3 at 3.46 to 3.48 Å) [octahedron, uneven bonds, angles 80 to 96°]"}, "lowest_mixture_of_other_formulas": null, "energy_above_that_mixture_meV_per_atom": null}, "notes_on_the_results": {"notes": ["The values with spin–orbit coupling rest on a further run, with no atom moved. All the others leave it out. In our tests on six compounds, our DFT code and VASP differed by 0.01 eV per atom on average in the coupling's effect on the formation energy. Its states at the Fermi level have no value with spin–orbit coupling, since the further runs, on their own k-points, don't agree well enough with the ground state.", "The strongest bonds, judged by their lengths, form layers, and the shortest contact between those is Bi–Sb at 3.46 Å.", "No moments survive from a start with parallel spins.", "It has no gap, as the valence and conduction bands overlap, by at least 0.30 eV.", "With spin–orbit coupling it has no gap, as the valence and conduction bands overlap by at least 0.06 eV. Without it there is none, as they overlap by at least 0.30 eV. The two overlaps come from different k-points, so a change in them needn't all be the coupling's."]}, "run_times": {"relaxation_and_ground_state": ["The learned potential PET-MAD, first guess at the structure, which DFT may not use (10 atoms): 13 s on 4 vCPUs (AMD EPYC).", "Our DFT code, r²SCAN+rVV10 single point, 2 runs (10 atoms): 9 s (121 k-points, light settings) and 16 s (25 k-points, spin-polarised) on 4 vCPUs (AMD EPYC).", "Our DFT code, r²SCAN+rVV10 single point (10 atoms, 121 k-points, spin-polarised, light settings): 8 s on 16 vCPUs (AMD EPYC).", "Our DFT code, r²SCAN+rVV10 relaxation, 2 runs (10 atoms): 13 s (242 k-points, 4 steps) and 17 s (169 k-points, 9 steps) on 16 vCPUs (AMD EPYC).", "Our DFT code, r²SCAN+rVV10 single point with band energies, 4 runs (10 atoms, 169 k-points): from 10 s (bands at 26 k-points) to 54 s (bands at 269 k-points) on 16 vCPUs (AMD EPYC), summing to 93 s.", "Our DFT code, r²SCAN+rVV10 single point with density of states (10 atoms, 64 k-points, 512-point k-mesh for the density of states): 28 s on 16 vCPUs (AMD EPYC).", "Our DFT code, r²SCAN+rVV10+SOC single point with density of states (10 atoms, 64 k-points, 512-point k-mesh for the density of states): 1.8 min on 16 vCPUs (AMD EPYC).", "Our DFT code, r²SCAN+rVV10+SOC single point with band energies (10 atoms, 64 k-points, bands at 11 k-points): 26 s on 16 vCPUs (AMD EPYC).", "Together these used 80 vCPU-minutes."]}}